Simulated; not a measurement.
{"material": "amorphous Si₆₁Al₃₀Ti₉ oxynitride with 7% N", "family": "silicate, aluminate and oxynitride glasses", "design": {"Al": 30, "Mg": 0, "Sr": 0, "La": 0, "Y": 0, "Sc": 0, "Ta": 0, "Ti": 9, "nitrogen": 7}, "nominal_atomic_percent": {"Si": 21.88, "Al": 10.76, "Ti": 3.23, "O": 59.64, "N": 4.49}, "method": "One small cell of this glass, which a learned potential quenched from the melt. r²SCAN in the DFT code relaxed the atoms without spin, in a cell whose volume the potential had set, and HSE06 was run on the result. A gap lies between a cell's highest filled and lowest empty levels at Γ, so tail and defect states count. The formation energy is from the elements' crystals and O₂ and N₂ molecules, with no correction. The quench is many orders of magnitude faster than any real melt's, and the glass has no hydrogen or pores, so a deposited film may be denser or lighter. This composition may crystallise, unmix or lose nitrogen when it is really melted.", "check_against_measurements": "None of these values has been checked against measurements.", "atoms_in_the_cell": {"Al": 8, "N": 4, "O": 48, "Si": 18, "Ti": 3}, "shows_crystalline_order": false, "formation_energy_ev_per_atom": -2.793, "r2scan_gap_ev": 1.06, "hse06_gap_ev": 2.239, "relaxation": {"converged": true, "steps": 8, "energy_change_ev": -0.251, "largest_force_left_ev_per_angstrom": 0.041}, "structure_from_the_learned_potential": {"cubic_cell_side_angstrom": 10.398, "positions_angstrom": {"Al": [[1.359, 4.254, 4.631], [7.866, 9.693, 4.086], [8.275, 8.885, 0.665], [6.804, 8.559, 6.839], [1.476, 9.871, 7.009], [4.762, 1.423, 0.58], [4.518, 9.572, 8.58], [4.676, 7.496, 3.102]], "N": [[4.172, 8.961, 4.112], [1.671, 4.17, 2.78], [7.32, 7.47, 0.042], [7.684, 8.25, 5.217]], "O": [[4.142, 6.943, 6.028], [6.195, 7.088, 7.591], [9.459, 3.703, 2.46], [1.458, 4.662, 9.083], [9.471, 7.022, 8.978], [0.692, 2.803, 0.525], [1.613, 7.344, 9.477], [3.04, 6.572, 3.129], [2.315, 8.625, 5.974], [7.766, 3.506, 6.955], [2.714, 5.675, 0.665], [7.057, 4.564, 1.962], [9.193, 5.681, 0.803], [9.655, 3.28, 8.768], [1.032, 5.998, 4.926], [1.447, 2.12, 8.418], [10.114, 8.847, 0.41], [5.458, 0.398, 9.518], [3.619, 5.976, 8.424], [4.037, 1.193, 4.642], [0.617, 1.494, 2.867], [5.897, 3.222, 5.11], [3.972, 2.186, 7.46], [9.378, 0.338, 4.174], [6.405, 0.164, 3.92], [8.519, 9.213, 2.422], [4.962, 9.296, 6.815], [2.869, 3.818, 5.376], [0.367, 9.203, 8.14], [4.395, 4.538, 2.317], [5.371, 4.738, 6.988], [7.713, 4.908, 9.187], [8.603, 6.237, 3.317], [7.363, 2.096, 8.98], [7.476, 5.488, 5.469], [7.882, 0.03, 0.033], [0.816, 8.669, 3.331], [5.416, 5.675, 0.19], [3.298, 1.648, 10.096], [7.269, 9.934, 7.853], [2.904, 10.326, 8.121], [4.729, 8.123, 9.449], [1.008, 0.586, 5.746], [6.006, 6.648, 3.735], [0.184, 2.961, 4.94], [5.047, 7.957, 1.52], [4.55, 0.568, 2.075], [5.55, 2.955, 0.6]], "Si": [[4.816, 0.155, 3.619], [0.204, 1.4, 4.629], [5.62, 4.418, 1.224], [7.098, 0.515, 9.132], [0.209, 8.154, 9.34], [3.982, 8.549, 5.731], [2.903, 5.153, 2.18], [2.397, 5.924, 9.492], [0.545, 3.092, 2.118], [5.613, 7.321, 0.17], [4.84, 6.227, 7.359], [8.362, 6.239, 9.892], [7.446, 6.729, 4.424], [8.573, 5.058, 2.184], [2.958, 1.571, 8.551], [8.095, 3.459, 8.515], [0.734, 3.248, 9.348], [6.664, 4.265, 6.081]], "Ti": [[4.204, 2.696, 5.674], [10.268, 9.887, 2.464], [1.801, 7.45, 4.371]]}}, "structure_relaxed_by_dft": {"cubic_cell_side_angstrom": 10.398, "positions_angstrom": {"Al": [[1.409, 4.238, 4.613], [7.847, 9.68, 4.108], [8.261, 8.866, 0.682], [6.816, 8.534, 6.875], [1.458, 9.896, 7.018], [4.734, 1.434, 0.592], [4.502, 9.573, 8.599], [4.717, 7.482, 3.111]], "N": [[4.144, 8.934, 4.115], [1.691, 4.153, 2.763], [7.331, 7.451, 0.046], [7.674, 8.247, 5.243]], "O": [[4.093, 6.939, 5.995], [6.144, 7.061, 7.565], [9.461, 3.692, 2.456], [1.393, 4.721, 9.057], [9.488, 7.034, 9.011], [0.703, 2.851, 0.502], [1.632, 7.385, 9.496], [3.044, 6.589, 3.085], [2.311, 8.654, 5.994], [7.714, 3.456, 6.977], [2.715, 5.644, 0.635], [7.058, 4.598, 1.947], [9.22, 5.672, 0.823], [9.651, 3.259, 8.743], [1.117, 6.061, 4.843], [1.471, 2.172, 8.379], [10.113, 8.896, 0.431], [5.432, 0.408, 9.539], [3.594, 5.975, 8.404], [4.032, 1.192, 4.645], [0.628, 1.479, 2.833], [5.916, 3.207, 5.077], [4.006, 2.168, 7.448], [9.368, 0.348, 4.127], [6.373, 0.109, 3.885], [8.558, 9.171, 2.457], [4.947, 9.291, 6.841], [2.917, 3.833, 5.352], [0.341, 9.237, 8.163], [4.411, 4.568, 2.311], [5.319, 4.711, 6.937], [7.735, 4.893, 9.2], [8.601, 6.209, 3.348], [7.38, 2.071, 9.032], [7.5, 5.479, 5.529], [7.826, 0.016, 0.112], [0.856, 8.721, 3.287], [5.399, 5.672, 0.174], [3.273, 1.702, 10.102], [7.267, 9.881, 7.93], [2.882, 10.351, 8.143], [4.725, 8.137, 9.485], [0.98, 0.573, 5.718], [6.014, 6.63, 3.782], [0.209, 2.964, 4.912], [5.127, 7.968, 1.551], [4.497, 0.565, 2.077], [5.551, 2.951, 0.614]], "Si": [[4.779, 0.153, 3.609], [0.208, 1.402, 4.58], [5.629, 4.421, 1.213], [7.077, 0.495, 9.182], [0.217, 8.166, 9.353], [3.977, 8.557, 5.752], [2.915, 5.141, 2.15], [2.377, 5.938, 9.478], [0.542, 3.104, 2.091], [5.623, 7.313, 0.179], [4.802, 6.195, 7.322], [8.381, 6.218, 9.915], [7.456, 6.707, 4.47], [8.576, 5.053, 2.191], [2.974, 1.607, 8.549], [8.083, 3.436, 8.531], [0.727, 3.274, 9.319], [6.647, 4.246, 6.073]], "Ti": [[4.232, 2.694, 5.67], [10.261, 9.863, 2.43], [1.9, 7.499, 4.333]]}}, "run_times": ["a learned potential's quench at 7 K/ps in LAMMPS, 4 melts to a run, 4 runs (399 to 404 atoms): 3,995 to 4,216 s each on 4 vCPUs (AMD EPYC).", "a learned potential's quench of 6 small cells in LAMMPS (81 atoms): 217 s on 4 vCPUs (AMD EPYC).", "r²SCAN relaxation, 6 runs (78 to 81 atoms): 32 to 72 s each on 16 vCPUs (AMD EPYC, Intel Xeon).", "r²SCAN single point, 6 runs (78 to 81 atoms): 6 to 8 s each on 16 vCPUs (AMD EPYC).", "HSE06 single point, 6 runs (78 to 81 atoms): 13 to 24 s each on 16 vCPUs (AMD EPYC, Intel Xeon)."]}